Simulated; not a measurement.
{"material": "Fm-3m MgO(100) on I4mm Pb₂ZrTiO₆(110) [perovskite (100)]", "family": "junctions of semiconductors and insulators", "design": {"substrate": "Pb2ZrTiO6", "film": "MgO", "fit": 1}, "method": "One abrupt interface between two stoichiometric slabs in vacuum, at 0 K, with the film strained to the substrate. Indices are on the axes of each space group's standard setting. Each crystal was relaxed beforehand in r²SCAN+rVV10 in VASP. The learned potential PET-MAD ranked its faces and endings, and with D3 chose the arrangement, and but for magnetic metals and some other magnets set the film's thinning and inner displacements and each slab's far face, which DFT holds as they are. r²SCAN+rVV10 in our DFT code (PAW, 480 eV, dipole correction) relaxed up to 6 Å on each side of the interface, and the same atoms of each slab alone, for up to three pairs of endings. The values are those of the pair with the highest work of separation less the cost of its two cuts, which is the potential's less what the bare slabs gain in DFT. Band edges are those of the unstrained bulk crystals in HSE06, plus any spin–orbit shift, lined up by the atoms' potentials in each slab's middle, and followed to the interface along any field there. The spin–orbit shifts of Pb₂ZrTiO₆ are HSE06's own, on that build. They're how far the whole zone's edges move, against the mean potential, when the coupling is turned on.", "check_against_measurements": {"summary": "The valence offsets were compared with published measurements on 103 pairs, whatever face was measured, and the conduction offsets on 40, many of them derived from measured gaps. They were 0.91 and 0.93 eV off (root mean square). Half of the valence offsets were within 0.38 eV, but 19 missed by over 1 eV, and the worst by 3.9 eV. Sorted afterwards, those with a face that is said to be made neutral by a partly filled plane, or with a warning of a field, did no better than predicting no change, and those with a gap of over 6 eV were about 1.2 eV off. The work and the dipole are unchecked. About a fifth of the library was added after this comparison: most of its magnets, ordered alloys and semimetals, every crystal of over 24 atoms, and those with Pr, Nd or a noble gas.", "properties": {"valence offset": {"bar": "missed, with a mean error in a change of 0.92 eV, against a bar of 0.35 and 1.76 for predicting no change", "least_change_taken_as_resolved": "0.95 eV"}, "conduction offset": {"bar": "missed, with a mean error in a change of 0.70 eV, against a bar of 0.35 and 1.42 for predicting no change", "least_change_taken_as_resolved": "0.95 eV"}}}, "known_limit": "Our DFT code often warns that a k-mesh, which is shifted off Γ, lacks the crystal's symmetry. For 107 bulk crystals with that warning, the HSE06 gaps were within 0.1 eV of VASP's. Its effect on the slabs is untested.", "warnings": ["Pb₂ZrTiO₆ is a small ordered cell, which stands for a crystal whose mixed atoms are usually disordered. Its gap and band edges may differ from a random one's by a few tenths of an eV.", "Nothing tests how far the two crystals would react in time, or whether this interface could be grown. Other faces, endings or oxygen contents can give very different values."], "caution": "Some of these results are doubtful; see the notes after them.", "substrate": {"formula": "Pb2ZrTiO6", "space_group": "I4mm", "lattice_lengths_A": [5.683, 5.683, 8.287], "face": "(110)", "cells_in_the_ending": 1, "outer_planes_before_relaxing": "ZrTiO₄, Pb₂O₂ at 2.0 Å", "on_the_relaxed_bare_face": "each element's outermost atom lies at a depth of 0.0 Å for O, 0.1 Å for Zr, 0.2 Å for Ti and 1.7 Å for Pb", "hse06_gap_eV": 3.11, "r2scan_rvv10_gap_without_spin_orbit_coupling_eV": 2.58, "spin_orbit_coupling_included": true, "bare_ionisation_energy_eV": 5.81, "bare_electron_affinity_eV": 2.7}, "film": {"formula": "MgO", "space_group": "Fm-3m", "lattice_lengths_A": [4.185, 4.185, 4.185], "face": "(100)", "cells_in_the_ending": 1, "outer_planes_before_relaxing": "MgO, MgO at 2.1 Å", "on_the_relaxed_bare_face": "each element's outermost atom lies at a depth of 0.0 Å for O and 0.0 Å for Mg", "note": "The lattice lengths are the unstrained crystal's, and the bare levels the strained film's.", "hse06_gap_eV": 6.69, "r2scan_rvv10_gap_without_spin_orbit_coupling_eV": 5.78, "spin_orbit_coupling_included": false, "bare_ionisation_energy_eV": 6.19, "bare_electron_affinity_eV": -0.5}, "fit": "4 cells of MgO(100) on 1 of Pb₂ZrTiO₆(110), with [01-1] along [1-11], in 33.3 Å² and 122 atoms; the film is strained by −1.0% and −4.0% in the plane and +1.7% along its normal", "values": {"valence_offset_eV": -0.69, "conduction_offset_eV": 2.89, "work_of_separation_J_per_m2": 2.03, "shortest_distance_across_A": 2.1, "interface_dipole_eV": -0.31, "alignment": "straddling (type I), with the lower conduction edge in Pb₂ZrTiO₆ and the higher valence edge in Pb₂ZrTiO₆"}, "standard_errors": {}, "definitions": {"valence_offset_eV": "The film's valence edge less the substrate's.", "conduction_offset_eV": "The film's conduction edge less the substrate's.", "work_of_separation_J_per_m2": "The energy to part the interface into two relaxed slabs, with the film still strained.", "shortest_distance_across_A": "The shortest distance between an atom of the substrate and one of the film.", "interface_dipole_eV": "How far joining raises the film's levels against the substrate's, from where a common vacuum level puts them."}, "search": ["the learned potential PET-MAD, with D3's dispersion, relaxed 32 placings of 2 pairs of endings, and has a work of separation of 2.22 J/m² for this one", "Pb₂ZrTiO₆ ends, before relaxing and in one cell of its face, in ZrTiO₄, Pb₂O₂ at 2.0 Å", "MgO ends, before relaxing and in one cell of its face, in MgO, MgO at 2.1 Å", "Pb₂ZrTiO₆'s indices are on its ordered cell's axes, and its (110) is the (100) face of its parent perovskite"], "other_endings": ["in the same DFT with Pb₂ZrTiO₆ ending in Pb₂O₂, ZrTiO₄ at 2.1 Å, which ranks 1.32 J/m² behind: valence offset −0.10 eV, conduction offset +3.48 eV, dipole +0.50 eV and work of separation 0.71 J/m², with a bare ionisation energy of 5.60 eV for Pb₂ZrTiO₆ and Mg–O nearest across (its joined cell's furthest atom, of Mg, moved 0.35 Å)"], "bonding": "shortest distance across 2.10 Å (O–Ti, the film's atom first); contacts within 1.17 times their covalent radii and 0.7 Å of both atoms' shortest: O–Ti 3.0 per nm² at 2.10 Å, Mg–O 12.0 per nm² at 2.15–2.20 Å, O–Zr 3.0 per nm² at 2.17 Å", "structure": {"cell_A": [[5.772, 0.0, 0.0], [-0.177, 5.769, 0.0], [0.0, 0.0, 50.4]], "symbols": "O Pb Pb O Zr Ti O O O O O Pb Pb O Zr Ti O O O O O Pb Pb O Zr Ti O O O O O Pb Pb O Zr Ti O O O O O Pb Pb O Zr Ti O O O O Mg O Mg O Mg O Mg O Mg O Mg O Mg O Mg O Mg O Mg O Mg O Mg O Mg O Mg O Mg O Mg O Mg O Mg O Mg O Mg O Mg O Mg O Mg O Mg O Mg O Mg O Mg O Mg O Mg O Mg O Mg O Mg O Mg O Mg O Mg O Mg O", "substrate_atoms": 50, "positions_from_the_learned_potential_A": [[4.8, 1.57, 6.52], [4.1, 3.86, 6.62], [1.3, 1.43, 6.55], [1.72, 3.7, 6.65], [4.5, 1.13, 8.52], [1.47, 4.09, 8.47], [3.43, 2.86, 8.58], [-0.03, 5.16, 8.41], [2.81, 5.53, 8.44], [0.63, 2.26, 8.62], [1.74, 3.91, 10.48], [1.43, 1.33, 10.63], [4.18, 4.1, 10.58], [4.72, 1.11, 10.61], [1.51, 4.14, 12.56], [4.49, 1.24, 12.56], [0.11, 5.5, 12.56], [3.18, 2.52, 12.56], [0.28, 2.45, 12.56], [3.16, 5.42, 12.56], [4.69, 1.05, 14.51], [4.25, 4.28, 14.57], [1.45, 1.39, 14.57], [1.72, 3.93, 14.63], [4.48, 1.25, 16.58], [1.52, 4.12, 16.58], [3.08, 2.61, 16.58], [0.2, 5.4, 16.58], [3.07, 5.33, 16.58], [0.36, 2.53, 16.58], [1.72, 3.93, 18.53], [1.45, 1.39, 18.59], [4.25, 4.28, 18.59], [4.69, 1.05, 18.65], [1.53, 4.12, 20.59], [4.51, 1.29, 20.57], [0.03, 5.38, 20.65], [3.21, 2.57, 20.62], [0.29, 2.42, 20.59], [3.12, 5.45, 20.61], [4.61, 1.05, 22.54], [4.42, 4.37, 22.44], [1.6, 1.46, 22.92], [1.63, 3.95, 22.69], [4.51, 1.26, 24.54], [1.54, 4.19, 24.55], [3.02, 2.61, 24.66], [0.17, 5.46, 24.65], [2.96, 5.44, 24.69], [0.29, 2.61, 24.68], [0.19, 2.62, 43.87], [1.68, 1.18, 43.88], [1.68, 1.18, 41.75], [0.19, 2.62, 41.73], [2.99, 5.5, 39.62], [1.68, 1.18, 39.6], [1.68, 1.18, 37.49], [3.08, 2.62, 37.49], [0.19, 2.62, 35.36], [1.68, 1.18, 35.36], [1.68, 1.18, 33.24], [0.1, 5.5, 33.24], [0.19, 2.62, 31.1], [1.68, 1.18, 31.14], [1.68, 1.18, 28.98], [0.19, 2.62, 29.0], [0.21, 2.63, 26.82], [1.68, 1.17, 26.98], [3.08, 2.62, 43.87], [4.56, 1.18, 43.88], [4.56, 1.18, 41.75], [3.08, 2.62, 41.73], [0.1, 5.5, 39.62], [4.56, 1.18, 39.6], [4.57, 1.18, 37.49], [0.19, 2.62, 37.49], [3.08, 2.62, 35.36], [4.57, 1.18, 35.36], [4.57, 1.18, 33.24], [2.99, 5.5, 33.24], [3.08, 2.62, 31.1], [4.56, 1.18, 31.13], [4.56, 1.18, 28.99], [3.07, 2.62, 29.01], [3.05, 2.64, 26.79], [4.57, 1.18, 26.74], [0.1, 5.5, 43.87], [1.59, 4.06, 43.88], [1.59, 4.06, 41.75], [0.1, 5.5, 41.73], [3.08, 2.62, 39.62], [1.59, 4.06, 39.6], [1.59, 4.06, 37.49], [2.99, 5.5, 37.49], [0.1, 5.5, 35.36], [1.59, 4.06, 35.36], [1.59, 4.06, 33.24], [0.19, 2.62, 33.24], [0.1, 5.51, 31.1], [1.59, 4.06, 31.13], [1.59, 4.06, 29.0], [0.1, 5.5, 29.01], [0.11, 5.5, 26.81], [1.58, 4.07, 26.72], [2.99, 5.5, 43.87], [4.47, 4.06, 43.88], [4.47, 4.06, 41.75], [2.99, 5.5, 41.73], [0.19, 2.62, 39.62], [4.48, 4.06, 39.6], [4.48, 4.06, 37.49], [0.1, 5.5, 37.49], [2.99, 5.5, 35.36], [4.48, 4.06, 35.36], [4.48, 4.06, 33.24], [3.08, 2.62, 33.24], [2.99, 5.51, 31.1], [4.48, 4.06, 31.14], [4.48, 4.06, 28.97], [2.99, 5.5, 29.0], [2.98, 5.49, 26.84], [4.48, 4.06, 26.98]], "relaxed_positions_A": [[4.8, 1.57, 6.52], [4.1, 3.86, 6.62], [1.3, 1.43, 6.55], [1.72, 3.7, 6.65], [4.5, 1.13, 8.52], [1.47, 4.09, 8.47], [3.43, 2.86, 8.58], [-0.03, 5.16, 8.41], [2.81, 5.53, 8.44], [0.63, 2.26, 8.62], [1.74, 3.91, 10.48], [1.43, 1.33, 10.63], [4.18, 4.1, 10.58], [4.72, 1.11, 10.61], [1.51, 4.14, 12.56], [4.49, 1.24, 12.56], [0.11, 5.5, 12.56], [3.18, 2.52, 12.56], [0.28, 2.45, 12.56], [3.16, 5.42, 12.56], [4.69, 1.05, 14.51], [4.25, 4.28, 14.57], [1.45, 1.39, 14.57], [1.72, 3.93, 14.63], [4.48, 1.25, 16.58], [1.52, 4.12, 16.58], [3.08, 2.61, 16.58], [0.2, 5.4, 16.58], [3.07, 5.33, 16.58], [0.36, 2.53, 16.58], [1.72, 3.93, 18.53], [1.45, 1.39, 18.59], [4.25, 4.28, 18.59], [4.69, 1.05, 18.65], [1.51, 4.14, 20.59], [4.49, 1.24, 20.58], [0.07, 5.45, 20.61], [3.21, 2.54, 20.6], [0.3, 2.42, 20.6], [3.13, 5.44, 20.59], [4.67, 1.05, 22.53], [4.28, 4.28, 22.67], [1.48, 1.4, 22.72], [1.69, 3.94, 22.67], [4.48, 1.26, 24.53], [1.51, 4.15, 24.55], [3.05, 2.63, 24.64], [0.17, 5.43, 24.62], [2.98, 5.41, 24.63], [0.28, 2.61, 24.62], [0.19, 2.61, 43.89], [1.68, 1.16, 43.91], [1.68, 1.16, 41.77], [0.19, 2.61, 41.76], [2.99, 5.49, 39.65], [1.68, 1.16, 39.63], [1.68, 1.16, 37.52], [3.08, 2.61, 37.52], [0.19, 2.61, 35.39], [1.68, 1.16, 35.39], [1.68, 1.16, 33.27], [0.11, 5.49, 33.27], [0.19, 2.61, 31.13], [1.68, 1.16, 31.13], [1.68, 1.16, 28.97], [0.2, 2.61, 28.98], [0.21, 2.61, 26.82], [1.69, 1.16, 26.96], [3.08, 2.61, 43.89], [4.57, 1.16, 43.91], [4.57, 1.16, 41.77], [3.08, 2.61, 41.76], [0.1, 5.49, 39.65], [4.57, 1.16, 39.63], [4.57, 1.16, 37.52], [0.19, 2.61, 37.52], [3.08, 2.61, 35.39], [4.57, 1.16, 35.39], [4.57, 1.16, 33.27], [2.99, 5.49, 33.27], [3.08, 2.61, 31.13], [4.57, 1.16, 31.13], [4.57, 1.17, 29.01], [3.08, 2.61, 28.99], [3.06, 2.63, 26.79], [4.57, 1.16, 26.7], [0.1, 5.49, 43.89], [1.59, 4.05, 43.91], [1.59, 4.05, 41.77], [0.1, 5.49, 41.76], [3.08, 2.61, 39.65], [1.59, 4.05, 39.63], [1.59, 4.05, 37.52], [2.99, 5.49, 37.52], [0.11, 5.49, 35.39], [1.59, 4.05, 35.39], [1.59, 4.05, 33.27], [0.19, 2.61, 33.27], [0.1, 5.49, 31.13], [1.59, 4.05, 31.13], [1.59, 4.05, 29.04], [0.11, 5.49, 28.99], [0.11, 5.49, 26.8], [1.59, 4.06, 26.65], [2.99, 5.49, 43.89], [4.48, 4.05, 43.91], [4.48, 4.05, 41.77], [2.99, 5.49, 41.76], [0.19, 2.61, 39.65], [4.48, 4.05, 39.63], [4.48, 4.05, 37.52], [0.11, 5.49, 37.52], [2.99, 5.49, 35.39], [4.48, 4.05, 35.39], [4.48, 4.05, 33.27], [3.08, 2.61, 33.27], [2.99, 5.49, 31.13], [4.48, 4.05, 31.13], [4.48, 4.05, 28.97], [2.99, 5.49, 28.98], [2.99, 5.48, 26.82], [4.48, 4.04, 26.96]], "largest_force_eV_per_A": 0.069}, "notes_on_the_results": {"warnings": ["The comparison with measurements had no search of the whole zone, and took every spin–orbit shift from r²SCAN, so it doesn't test how the edges of Pb₂ZrTiO₆ are found here."]}, "run_times": ["structure search with the learned potential PET-MAD and D3 (122 atoms): 303 s on 16 vCPUs (AMD EPYC).", "r²SCAN+rVV10 potentials and edges of a bulk crystal in our DFT code, 2 runs (2 to 10 atoms): 6 to 7 s each on 16 vCPUs (AMD EPYC, Intel Xeon).", "HSE06 band edges of a bulk crystal in our DFT code, 2 runs (2 to 10 atoms): 4 to 39 s each on 16 vCPUs (AMD EPYC, Intel Xeon).", "r²SCAN+rVV10 relaxation of a slab in our DFT code, 5 runs (50 to 122 atoms): 42 to 507 s each on 16 vCPUs (AMD EPYC).", "r²SCAN+rVV10 single point of a slab in our DFT code, 5 runs (50 to 122 atoms): 19 to 112 s each on 16 vCPUs (AMD EPYC, Intel Xeon).", "HSE06 band edges of Pb₂ZrTiO₆, at listed points and over the zone, in our DFT code (10 atoms): 21 s on 16 vCPUs (AMD EPYC).", "HSE06 band edges of Pb₂ZrTiO₆ over the zone, without and with spin–orbit coupling, each started from r²SCAN, in our DFT code (10 atoms): 351 s on 16 vCPUs (Intel Xeon).", "HSE06 band edges of MgO, at listed points and over the zone, in our DFT code (2 atoms): 10 s on 16 vCPUs (Intel Xeon)."]}